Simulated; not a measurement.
{"formula": "KReF8", "space_group": "P4/nmm", "property": "Bader charges", "method": {"name": "r²SCAN, with Bader's analysis of the density", "program": "our DFT code", "known_error": "In our tests on over 100 crystals, our DFT code's and VASP's mean charges of an element differed by 0.01 e in the median, and by about 0.3 e at most, in perchlorates, where our DFT code's match a calculation with all the electrons."}, "notes": ["A Bader charge is not an oxidation state: in a salt it's usually smaller, and in an alloy it also counts how the atoms share the space.", "Our own script averages the atoms' charges, and gives any maximum of the density on a bond between two like atoms of a non-metal or metalloid to those atoms.", "The values leave out spin–orbit coupling.", "The remaining notes are on the crystal's structure and ground state.", "The gap of a halide in r²SCAN is typically 25 to 35% too narrow, by our tests."], "values": {"mean_charges_e": {"K": 0.94, "Re": 3.54, "F": -0.56}, "mean_basin_volumes_Å3": {"K": 19.7, "Re": 7.5, "F": 13.1}}, "structure": {"origin_choice": 2, "cell": {"a": 7.324, "c": 4.949}, "sites": [["K", "2a", 0.75, 0.25, 0], ["Re", "2c", 0.25, 0.25, 0.3951], ["F", "8i", 0.25, 0.0314, 0.598], ["F", "8j", 0.0965, 0.0965, 0.1834]], "relaxed_in": "r²SCAN", "starting_structure": "a guess, made by putting other elements into another crystal's structure, and relaxing or resizing it with learned potentials"}, "ground_state": {"method": "r²SCAN", "program": "our DFT code", "energy_above_hull_meV_per_atom": 0, "magnetic_order": "none"}, "run_times": {"this_property": ["Our DFT code, r²SCAN single point with Bader charges (20 atoms, 144 k-points): 50 s on 4 vCPUs (Intel Xeon)."]}}